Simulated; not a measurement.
{"property": "ideal tensile strength", "host": "BeO", "host_structure": "wurtzite", "load": "tension along [0 0 0 1]", "series": ["Ideal strengths of wurtzite BeO", "The ideal strength of wurtzite crystals in tension along [0 0 0 1]"], "definition": "The crystal is stretched along [0 0 0 1], which is z, with its atoms and the other five stresses relaxed. The x axis is along [2 -1 -1 0]. The ideal strength is the first peak of the true stress against the engineering strain, along a path that keeps the cell's periodicity and the symmetry that the load leaves. It is an upper bound for a crystal with no defects, and real ones usually fail far below it.", "method": "r²SCAN, PBEsol and RPBE each relaxed the crystal and followed its own path, in VASP 6.6.1 (a patched build), in a cell of 4 atoms with 3,888 k-points and Gaussian smearing of 0.1 eV. All values are from plane waves to 600 eV and the PAW datasets Be and O_GW_new. Stresses were corrected for the basis's Pulay stress. An optimiser of ours relaxed whatever the load's symmetry leaves free, until what was left should change the stress by about 1% or 0.02 GPa, though a point, even the peak, can be some 6% high where the crystal is about to give way. The highest point was then nudged, within that symmetry, and relaxed again more tightly. A fall of under 2% or 0.03 GPa isn't counted as a peak. The peak is the highest calculated point, so its strain can be off by half a step, and its stress can be about 2% low. HSE06 is a single point at r²SCAN's peak, on 375 k-points. Its stress is the slope of its energy along that path, with r²SCAN's change to the finer mesh added, so it only estimates its own peak. The runs had no spin. r²SCAN's path was tested near its highest stress, and further back if it was unstable there. The test took the phonons by finite displacements (Phonopy), at the 8 wavevectors of a supercell of 32 atoms with 108 k-points, and long waves in every direction from the elastic constants under that stress. It misses instabilities at other wavevectors, and any that has healed by that strain. Wavevectors are in the conventional cell's reciprocal vectors. Gaps are those on the k-mesh. There is no spin–orbit coupling, zero-point motion or temperature.", "known_errors": "On the cases calculated so far, the main method missed its check against published measurements, most of them taken from abstracts or at second hand: the limit in tension should be at least the strength of the best whiskers, nanowires and sheets, and was 2.4 times that at the median of 31 axes. But it was over 10% below in 5, mostly fcc metals along [1 1 0], whose measurements are themselves doubtful. Over all, the order was right in 84% of the pairs whose measurements differ by over 30%. In a sample of cases, a finer k-mesh with less smearing moved most peaks by under 1%, but several metals' by up to 7%. Where a curve pauses, the mesh can also decide whether that pause counts as the first peak, and so change the value severalfold. Single points in a second code, our DFT code, on the same structures gave most peak stresses within 2%, and all over 1 GPa within 6%. Where PBEsol's peak was estimated in the same way as HSE06's, as a test, it missed that functional's own by 1% at the median, but by over 10% in a few cases.", "peak_stress_GPa": {"r2SCAN": 31.2, "PBEsol": 33.5, "RPBE": 25.8, "HSE06": 32.6}, "agreement": "The methods span 7.7 GPa, or 25% of their mean size.", "strain_at_the_peak_percent": {"r2SCAN": 10.0, "PBEsol": 10.9, "RPBE": 9.4}, "how_the_path_ends": {"r2SCAN, PBEsol and RPBE": "The stress passes through a smooth peak."}, "earlier_instability": "In r²SCAN no tested phonon or long wave is clearly unstable at a strain of 8.8%, where the stress is 97% of its highest.", "peak_stress_over_modulus_under_this_load_r2SCAN": 0.067, "unstrained_crystal": {"space_group": "P6_3mc (186)", "conventional_cell_to_which_the_indices_refer": {"r2SCAN": {"a_ang": 2.694, "c_ang": 4.376, "gamma": 120.0}, "PBEsol": {"a_ang": 2.696, "c_ang": 4.379, "gamma": 120.0}, "RPBE": {"a_ang": 2.735, "c_ang": 4.441, "gamma": 120.0}}, "modulus_under_this_load_from_the_elastic_constants_r2SCAN_GPa": 466, "the_same_from_a_parabola_through_the_path's_first_three_points_r2SCAN_GPa": 470, "structure_r2SCAN": {"cell_ang": [[2.694, 0.0, 0.0], [-1.347, 2.333, 0.0], [0.0, 0.0, 4.376]], "atoms_ang": ["Be 0.000 1.555 -0.002", "Be 1.347 0.778 2.186", "O 0.000 1.555 1.651", "O 1.347 0.778 3.839"]}}, "path_r2SCAN": {"columns": ["strain_percent", "stress_GPa", "energy_meV_per_atom", "volume_change_percent", "strain_along_x_percent", "strain_along_y_percent", "the_Be–O_bond_that_stretches_most_ang", "gap_eV"], "rows": ["0.0 | -0.03 | 0.0 | 0.0 | 0.0 | 0.0 | 1.653 | 8.53", "1.0 | 4.57 | 1.0 | 0.7 | -0.1 | -0.1 | 1.667 | 8.46", "2.5 | 11.1 | 6.0 | 1.8 | -0.3 | -0.3 | 1.688 | 8.27", "5.0 | 20.8 | 23.0 | 3.8 | -0.6 | -0.6 | 1.732 | 7.92", "7.5 | 28.1 | 49.1 | 5.8 | -0.8 | -0.8 | 1.789 | 7.56", "8.8 | 30.2 | 64.5 | 6.9 | -0.8 | -0.8 | 1.828 | 7.4", "10.0 | 31.2 | 80.8 | 8.0 | -0.9 | -0.9 | 1.872 | 7.24", "11.2 | 30.4 | 97.0 | 9.2 | -0.9 | -0.9 | 1.925 | 7.11", "12.5 | 25.6 | 111.7 | 10.6 | -0.9 | -0.9 | 2.008 | 6.95"]}, "tests_of_stability_r2SCAN": {"columns": ["strain_percent", "lowest_phonon", "stiffness_of_the_softest_long_wave_GPa"], "rows": ["8.8 | 6.40 THz at q = (0, 0, 0.5) | 98.1"]}, "path_PBEsol_strain_percent_and_stress_GPa": "0.0 0.04; 1.0 4.45; 2.5 10.8; 5.0 20.5; 7.5 28.3; 8.8 31.1; 10.0 33.3; 10.9 33.5; 12.5 32.4", "path_RPBE_strain_percent_and_stress_GPa": "0.0 0.0; 1.0 4.1; 2.5 9.92; 5.0 18.4; 7.5 24.5; 8.8 25.5; 9.4 25.8; 10.0 25.5; 12.5 15.6", "at_the_highest_stress_r2SCAN": {"space_group": "P6_3mc (186)", "stresses_xx_yy_zz_yz_xz_xy_GPa_tension_positive": [0.0, 0.0, 31.2, 0.0, 0.0, 0.0], "bonds_in_the_cell_with_their_lengths_unstrained_and_here_ang": ["2 Be–O: 1.65 to 1.87", "6 Be–O: 1.64 to 1.63"], "structure": {"cell_ang": [[2.67, 0.0, 0.0], [-1.335, 2.312, 0.0], [0.0, 0.0, 4.813]], "atoms_ang": ["Be 0.000 1.542 -0.029", "Be 1.335 0.771 2.378", "O 0.000 1.542 1.843", "O 1.335 0.771 4.250"]}}, "gaps_there_on_HSE06's_mesh_eV": {"HSE06": 8.21, "r2SCAN": 7.24}, "run_times": ["r²SCAN relaxation of the crystal, in VASP (4 atoms): 136 s on 16 vCPUs (AMD EPYC).", "r²SCAN relaxations along the path, in VASP (4 atoms): 567 s on 16 vCPUs (AMD EPYC).", "HSE06 single point at the peak, in VASP (4 atoms): 306 s on 32 vCPUs (AMD EPYC).", "r²SCAN single point at the peak, in VASP (4 atoms): 35 s on 16 vCPUs (Intel Xeon).", "r²SCAN phonons and stiffness of the unstrained crystal, in VASP (32 atoms): 719 s on 32 vCPUs (Intel Xeon).", "r²SCAN phonons and stiffness of the strained crystal, in VASP (32 atoms): 865 s on 32 vCPUs (AMD EPYC).", "PBEsol relaxation of the crystal, in VASP (4 atoms): 19 s on 16 vCPUs (AMD EPYC).", "PBEsol relaxations along the path, in VASP (4 atoms): 126 s on 16 vCPUs (Intel Xeon).", "RPBE relaxation of the crystal, in VASP (4 atoms): 33 s on 16 vCPUs (AMD EPYC).", "RPBE relaxations along the path, in VASP (4 atoms): 186 s on 16 vCPUs (AMD EPYC)."]}